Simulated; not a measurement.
{"property": "how strain changes a point defect's energies", "host": "3C-SiC", "formula": "SiC", "defect": "Nb on a site of Si", "symbol": "Nb_Si", "method": "Plane-wave PAW DFT, in a supercell of 256 sites with one k-point away from Γ, Gaussian smearing of 0.01 eV and no symmetry, at 0 K and without vibrations, dispersion or spin–orbit coupling. Each charge starts from its own lowest site, structure and spin, which a search of many sites, rebonded shapes and random moves had found in r²SCAN and HSE06, without strain. HSE06 relaxed the atoms to 0.005 eV/Å without strain, and to 0.01 at each strain of the series. DD-r²SCAN and r²SCAN each moved the atoms again, without strain. Each method has its own lattice and elastic constants, and its cutoff's middle is 390 eV in HSE06, 450 eV in DD-r²SCAN and 450 eV in r²SCAN. DD-r²SCAN is a dielectric-dependent global hybrid on r²SCAN, whose 15.3% of exact exchange is the inverse of r²SCAN's optical permittivity. G₀W₀ gives only the slope of the host's gap, on r²SCAN's orbitals and lattice and among 6×6×6 k-points. Each relaxed cell was searched for lower electronic states. A strained one starts from the unstrained structure and magnetic order, so another form may come lower under strain. Dipoles come from the stress less the perfect supercell's, averaged over the defect's own symmetry. Charged formation energies have Kumagai and Oba's correction, with r²SCAN's static permittivity and its slope in the strain. Their dipoles take the band edge's own slope, in place of the program's estimated offset.", "known_error": "Against measurements, and as a share of their mean size, HSE06 missed the volumes of 12 dopants in Si, Ge, GaAs and diamond by 20% on average, the pressure shifts of 16 levels in Si, Ge, GaAs and InP by 19%, and the traceless dipoles of 6 defects in Si and diamond by 26%, with every clear sign right. Most of those levels' shifts are largely the band's own. No other host was checked, and so no oxide or nitride.", "definitions": "Strain and stress are positive in tension. The conventional cell's a lies along x and its b in the plane of x and y, and tensors are listed as xx, yy, zz, yz, xz and xy. The elastic dipole is minus the formation energy's slope in the strain, with the atoms' chemical potentials fixed. The relaxation volume is that energy's slope in the pressure, where 1 Å³ is 6.24 meV/GPa. It's the crystal's change of volume at a fixed number of sites. An atom's listed neighbours are only its nearest, and may leave out bonds that are over about a tenth longer. A charged defect's values depend on where its electrons go, and have the Fermi level tied to the valence band's top unless they name the conduction band. Where a strain splits either edge, dipoles and slopes take its mean, while the series takes the highest valence state and the lowest conduction one. Under biaxial strain the crystal is a film on the named plane with a free face, and under uniaxial stress a bar along the named direction with free sides, both by linear elasticity.", "notes": [], "host_crystal": {"space_group": "F-43m", "a_b_c_Å": {"HSE06": [4.349, 4.349, 4.349], "DD-r²SCAN": [4.344, 4.344, 4.344], "r²SCAN": [4.357, 4.357, 4.357]}, "volume_per_atom_Å3": {"HSE06": 10.28, "DD-r²SCAN": 10.25, "r²SCAN": 10.34}, "bulk_modulus_GPa": {"HSE06": 232, "DD-r²SCAN": 235, "r²SCAN": 226}, "elastic_constants_in_HSE06_GPa": {"C11": 416, "C12": 140, "C44": 259}, "band_gap_eV": {"HSE06": 2.22, "DD-r²SCAN": 2.6, "r²SCAN": 1.72}, "gap_under_pressure_meV_per_GPa": {"HSE06": -2.6, "DD-r²SCAN": -1.9, "r²SCAN": -2.8, "G₀W₀": -0.7}, "dipole_to_add_per_unit_charge_for_the_conduction_band_in_HSE06_eV": [-0.6, -0.6, -0.6, 0.0, 0.0, 0.0]}, "states": [{"charge": 1, "net_spin_μB": 0, "structure_in_HSE06": {"point_group_within_0.04_Å": "-43m", "in_words": "One Nb has 4 C at 2.01 Å, and lies on a site of Si, which in the perfect crystal has 4 neighbours at a mean 1.88 Å.", "nearest_atoms_Å": ["Nb 0.00 0.00 0.00", "C -1.16 1.16 -1.16", "C -1.16 -1.16 1.16", "C 1.16 1.16 1.16", "C 1.16 -1.16 -1.16"]}, "Bader_charges_and_volumes_in_HSE06": "Nb +2.03 e and 11.4 Å³; the perfect host's C -2.86 e and 16.3 Å³; the perfect host's Si +2.86 e and 4.3 Å³", "elastic_dipole_eV": {"HSE06": [10.3, 10.3, 10.3, 0.0, 0.0, 0.0], "DD-r²SCAN": [10.6, 10.6, 10.6, 0.0, 0.0, 0.0], "r²SCAN": [10.5, 10.5, 10.5, 0.0, 0.0, 0.0]}, "relaxation_volume_Å3": {"HSE06": 7.1, "DD-r²SCAN": 7.3, "r²SCAN": 7.4}, "relaxation_volume_with_the_Fermi_level_at_the_conduction_band_Å3": {"HSE06": 6.7, "DD-r²SCAN": 7.0, "r²SCAN": 7.0}, "slopes_of_the_formation_energy": {"meV_per_%_of_biaxial_strain": {"(0 0 1)": {"HSE06": -136, "DD-r²SCAN": -143, "r²SCAN": -142}}, "meV_per_%_of_strain_under_uniaxial_stress": {"[1 1 0]": {"HSE06": -72, "DD-r²SCAN": -76, "r²SCAN": -75}}}}], "agreement_of_the_methods": "Each of the defect's volumes and slopes has 3 methods. Of the 4 that aren't close to zero, they agree on every sign, and their range is a median 4% of the largest size.", "series_in_HSE06": {"hydrostatic_pressure": {"volume_change_%": [-1.5, 0.0, 1.5], "pressure_GPa": [3.59, 0.0, -3.38], "band_gap_eV": [2.214, 2.224, 2.232], "charge_+1": {"change_in_formation_energy_meV": [157, 0, -151], "the_same_at_the_conduction_band_meV": [147, 0, -143], "mean_distance_from_Nb_to_its_4_nearest_C_Å": [2.005, 2.012, 2.02]}}, "biaxial_strain_on_(0 0 1)": {"strain_%": [-2.0, -1.0, 0.0, 1.0, 2.0], "stress_GPa": [-9.89, -4.78, 0.0, 4.47, 8.65], "volume_change_per_unit_strain": 1.33, "band_gap_eV": [2.02, 2.123, 2.224, 2.052, 1.89], "rise_of_the_valence_top_beyond_its_mean_slope_meV": [89, 42, 0, 77, 153], "what_spin–orbit_coupling_would_add_to_that_rise_meV": [-1, -1, 0, -5, -6], "charge_+1": {"change_in_formation_energy_meV": [343, 174, 0, -63, -136], "the_same_at_the_conduction_band_meV": [139, 73, 0, -234, -469], "mean_distance_from_Nb_to_its_4_nearest_C_Å": [1.999, 2.006, 2.012, 2.019, 2.026]}}, "uniaxial_stress_along_[1 1 0]": {"strain_%": [-1.0, 0.0, 1.0], "stress_GPa": [-5.02, 0.0, 4.76], "volume_change_per_unit_strain": 0.7, "band_gap_eV": [2.122, 2.224, 2.128], "rise_of_the_valence_top_beyond_its_mean_slope_meV": [70, 0, 40], "what_spin–orbit_coupling_would_add_to_that_rise_meV": [-6, 0, -4], "charge_+1": {"change_in_formation_energy_meV": [137, 0, -36], "the_same_at_the_conduction_band_meV": [36, 0, -132], "mean_distance_from_Nb_to_its_4_nearest_C_Å": [2.009, 2.012, 2.016]}}}, "run_times": ["HSE06 relaxation and search for lower states of the perfect supercell, in the DFT code (256 atoms): 32 s on one H200.", "HSE06 relaxation and search for lower states, in the DFT code (256 atoms): 31 s on one H100.", "HSE06 relaxations and searches for lower states under strain of the perfect supercell, in the DFT code, 2 runs (256 atoms): 46 to 71 s each on one H200.", "HSE06 relaxations and searches for lower states under strain of the perfect supercell, in the DFT code (256 atoms): 48 s on one H100.", "HSE06 relaxations and searches for lower states under strain, in the DFT code (256 atoms): 189 s on one H100.", "DD-r²SCAN relaxation and search for lower states of the perfect supercell, in the DFT code (256 atoms): 35 s on one H200.", "DD-r²SCAN relaxation and search for lower states, in the DFT code (256 atoms): 48 s on one H100.", "r²SCAN relaxation and search for lower states of the perfect supercell, in the DFT code (256 atoms): 128 s on 8 vCPUs (AMD EPYC).", "r²SCAN relaxation and search for lower states, in the DFT code (256 atoms): 509 s on 8 vCPUs (Intel Xeon)."]}